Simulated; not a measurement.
{"material": "P-3m1 CaMg₂N₂(0001) on P-3m1 CaMg₂Bi₂(0001)", "family": "junctions of semiconductors and insulators", "design": {"substrate": "CaMg2Bi2", "film": "CaMg2N2", "fit": 1}, "method": "One abrupt interface between two stoichiometric slabs in vacuum, at 0 K, with the film strained to the substrate. Indices are on the axes of each space group's standard setting. Each crystal was relaxed beforehand in r²SCAN+rVV10 in VASP. The learned potential PET-MAD ranked its faces and endings, and with D3 chose the arrangement, and but for magnetic metals and some other magnets set the film's thinning and inner displacements and each slab's far face, which DFT holds as they are. r²SCAN+rVV10 in our DFT code (PAW, 480 eV, dipole correction) relaxed up to 6 Å on each side of the interface, and the same atoms of each slab alone, for up to three pairs of endings. The values are those of the pair with the highest work of separation less the cost of its two cuts, which is the potential's less what the bare slabs gain in DFT. Band edges are those of the unstrained bulk crystals in HSE06, plus any spin–orbit shift, lined up by the atoms' potentials in each slab's middle, and followed to the interface along any field there. The spin–orbit shifts of CaMg₂Bi₂ are HSE06's own, on that build. They're how far the whole zone's edges move, against the mean potential, when the coupling is turned on.", "check_against_measurements": {"summary": "The valence offsets were compared with published measurements on 103 pairs, whatever face was measured, and the conduction offsets on 40, many of them derived from measured gaps. They were 0.91 and 0.93 eV off (root mean square). Half of the valence offsets were within 0.38 eV, but 19 missed by over 1 eV, and the worst by 3.9 eV. Sorted afterwards, those with a face that is said to be made neutral by a partly filled plane, or with a warning of a field, did no better than predicting no change, and those with a gap of over 6 eV were about 1.2 eV off. The work and the dipole are unchecked. About a fifth of the library was added after this comparison: most of its magnets, ordered alloys and semimetals, every crystal of over 24 atoms, and those with Pr, Nd or a noble gas.", "properties": {"valence offset": {"bar": "missed, with a mean error in a change of 0.92 eV, against a bar of 0.35 and 1.76 for predicting no change", "least_change_taken_as_resolved": "0.95 eV"}, "conduction offset": {"bar": "missed, with a mean error in a change of 0.70 eV, against a bar of 0.35 and 1.42 for predicting no change", "least_change_taken_as_resolved": "0.95 eV"}}}, "warnings": ["Nothing tests how far the two crystals would react in time, or whether this interface could be grown. Other faces, endings or oxygen contents can give very different values."], "caution": "Some of these results are doubtful; see the notes after them.", "substrate": {"formula": "CaMg2Bi2", "space_group": "P-3m1", "lattice_lengths_A": [4.734, 4.734, 7.651], "face": "(0001)", "cells_in_the_ending": 1, "outer_planes_before_relaxing": "Mg, Bi at 1.0 Å, Ca at 2.8 Å", "on_the_relaxed_bare_face": "each element's outermost atom lies at a depth of 0.0 Å for Mg, 0.6 Å for Bi and 2.6 Å for Ca", "hse06_gap_eV": 0.5, "r2scan_rvv10_gap_without_spin_orbit_coupling_eV": 1.05, "spin_orbit_coupling_included": true, "bare_ionisation_energy_eV": 3.22, "bare_electron_affinity_eV": 2.72}, "film": {"formula": "CaMg2N2", "space_group": "P-3m1", "lattice_lengths_A": [3.523, 3.523, 6.041], "face": "(0001)", "cells_in_the_ending": 1, "outer_planes_before_relaxing": "Mg, N at 0.6 Å, Ca at 2.2 Å", "on_the_relaxed_bare_face": "each element's outermost atom lies at a depth of 0.0 Å for Mg, 0.6 Å for N and 2.2 Å for Ca", "note": "The lattice lengths are the unstrained crystal's, and the bare levels the strained film's.", "hse06_gap_eV": 3.31, "r2scan_rvv10_gap_without_spin_orbit_coupling_eV": 2.78, "spin_orbit_coupling_included": false, "bare_ionisation_energy_eV": 3.95, "bare_electron_affinity_eV": 0.64}, "fit": "7 cells of CaMg₂N₂(0001) on 4 of CaMg₂Bi₂(0001), with [41-50] along [11-20], in 77.6 Å² and 165 atoms; the film is strained by +1.6% and +1.6% in the plane and −0.9% along its normal", "values": {"valence_offset_eV": -1.71, "conduction_offset_eV": 1.1, "work_of_separation_J_per_m2": 0.96, "shortest_distance_across_A": 2.12, "interface_dipole_eV": -0.98, "alignment": "straddling (type I), with the lower conduction edge in CaMg₂Bi₂ and the higher valence edge in CaMg₂Bi₂"}, "standard_errors": {}, "definitions": {"valence_offset_eV": "The film's valence edge less the substrate's.", "conduction_offset_eV": "The film's conduction edge less the substrate's.", "work_of_separation_J_per_m2": "The energy to part the interface into two relaxed slabs, with the film still strained.", "shortest_distance_across_A": "The shortest distance between an atom of the substrate and one of the film.", "interface_dipole_eV": "How far joining raises the film's levels against the substrate's, from where a common vacuum level puts them."}, "search": ["the learned potential PET-MAD, with D3's dispersion, relaxed 32 placings, and has a work of separation of 1.08 J/m² for this one", "CaMg₂Bi₂ ends, before relaxing and in one cell of its face, in Mg, Bi at 1.0 Å, Ca at 2.8 Å", "CaMg₂N₂ ends, before relaxing and in one cell of its face, in Mg, N at 0.6 Å, Ca at 2.2 Å"], "other_endings": [], "bonding": "shortest distance across 2.12 Å (N–Mg, the film's atom first); contacts within 1.17 times their covalent radii and 0.7 Å of both atoms' shortest: N–Mg 3.9 per nm² at 2.12 Å, Mg–Mg 3.9 per nm² at 2.76 Å, Mg–Bi 5.2 per nm² at 3.15–3.18 Å", "structure": {"cell_A": [[9.468, 0.0, 0.0], [-4.734, 8.2, 0.0], [0.0, 0.0, 53.76]], "symbols": "Mg Bi Ca Bi Mg Mg Bi Ca Bi Mg Mg Bi Ca Bi Mg Mg Bi Ca Bi Mg Mg Bi Ca Bi Mg Mg Bi Ca Bi Mg Mg Bi Ca Bi Mg Mg Bi Ca Bi Mg Mg Bi Ca Bi Mg Mg Bi Ca Bi Mg Mg Bi Ca Bi Mg Mg Bi Ca Bi Mg Mg N Ca N Mg Mg N Ca N Mg Mg N Ca N Mg Mg N Ca N Mg Mg N Ca N Mg Mg N Ca N Mg Mg N Ca N Mg Mg N Ca N Mg Mg N Ca N Mg Mg N Ca N Mg Mg N Ca N Mg Mg N Ca N Mg Mg N Ca N Mg Mg N Ca N Mg Mg N Ca N Mg Mg N Ca N Mg Mg N Ca N Mg Mg N Ca N Mg Mg N Ca N Mg Mg N Ca N Mg Mg N Ca N Mg", "substrate_atoms": 60, "positions_from_the_learned_potential_A": [[2.37, 1.37, 7.29], [0.0, 2.74, 7.91], [0.0, 0.0, 9.88], [2.37, 1.37, 11.74], [0.0, 2.73, 12.73], [2.37, 1.37, 14.7], [0.0, 2.73, 15.7], [0.0, 0.0, 17.54], [2.37, 1.37, 19.39], [0.0, 2.73, 20.38], [2.37, 1.37, 22.35], [0.01, 2.74, 23.34], [4.72, 8.19, 25.14], [2.11, 1.47, 27.27], [-0.64, 3.02, 28.22], [-0.0, 5.47, 7.29], [-2.37, 6.84, 7.91], [-2.36, 4.1, 9.88], [0.0, 5.47, 11.74], [-2.37, 6.83, 12.73], [0.0, 5.47, 14.7], [-2.37, 6.83, 15.7], [-2.37, 4.1, 17.54], [0.0, 5.47, 19.39], [-2.37, 6.83, 20.38], [0.0, 5.47, 22.35], [-2.37, 6.83, 23.39], [-2.36, 4.09, 25.14], [0.21, 5.62, 27.28], [-2.37, 6.83, 27.34], [7.1, 1.37, 7.29], [4.73, 2.74, 7.91], [4.74, 0.0, 9.88], [7.1, 1.37, 11.74], [4.73, 2.73, 12.73], [7.1, 1.37, 14.7], [4.73, 2.73, 15.7], [4.73, 0.0, 17.54], [7.1, 1.37, 19.39], [4.73, 2.73, 20.38], [7.1, 1.37, 22.35], [4.72, 2.74, 23.34], [4.73, 0.0, 25.14], [7.09, 1.36, 26.76], [4.78, 2.04, 28.22], [4.73, 5.47, 7.29], [2.37, 6.84, 7.91], [2.37, 4.1, 9.88], [4.73, 5.47, 11.74], [2.37, 6.83, 12.73], [4.73, 5.47, 14.7], [2.37, 6.83, 15.7], [2.37, 4.1, 17.54], [4.73, 5.47, 19.39], [2.37, 6.83, 20.38], [4.73, 5.47, 22.35], [2.37, 6.82, 23.34], [2.36, 4.1, 25.29], [4.77, 5.18, 27.28], [2.93, 7.23, 28.22], [3.04, 7.61, 46.47], [5.07, 7.22, 45.89], [-0.34, 0.98, 44.3], [3.04, 7.61, 42.69], [5.07, 7.22, 42.15], [3.04, 7.61, 40.48], [5.07, 7.22, 39.93], [-0.34, 0.97, 38.32], [3.04, 7.61, 36.72], [5.07, 7.22, 36.17], [3.04, 7.62, 34.5], [5.04, 7.24, 33.97], [-0.27, 0.98, 32.33], [3.0, 7.51, 30.32], [5.18, 7.16, 30.16], [-0.34, 6.44, 46.47], [1.69, 6.05, 45.89], [1.01, 8.0, 44.3], [-0.34, 6.44, 42.69], [1.69, 6.05, 42.15], [-0.34, 6.44, 40.48], [1.69, 6.05, 39.93], [1.01, 8.0, 38.32], [-0.34, 6.44, 36.72], [1.69, 6.05, 36.17], [-0.34, 6.43, 34.5], [1.69, 6.06, 33.94], [0.98, 7.94, 32.33], [-0.38, 6.46, 30.98], [1.48, 5.86, 30.14], [2.37, 4.09, 46.47], [4.4, 3.7, 45.89], [3.72, 5.66, 44.3], [2.37, 4.09, 42.69], [4.39, 3.7, 42.15], [2.37, 4.1, 40.48], [4.39, 3.7, 39.93], [3.72, 5.66, 38.32], [2.37, 4.09, 36.72], [4.39, 3.7, 36.17], [2.36, 4.09, 34.5], [4.4, 3.69, 33.94], [3.7, 5.65, 32.38], [2.36, 4.1, 30.95], [4.34, 3.98, 30.14], [5.75, 5.26, 46.47], [-1.69, 4.87, 45.89], [-2.37, 6.83, 44.3], [5.75, 5.27, 42.69], [-1.69, 4.88, 42.15], [5.75, 5.27, 40.48], [-1.69, 4.88, 39.93], [-2.37, 6.83, 38.32], [5.75, 5.27, 36.72], [-1.69, 4.88, 36.17], [5.74, 5.27, 34.5], [-1.7, 4.84, 33.97], [-2.37, 6.83, 32.41], [5.78, 5.29, 30.99], [-1.7, 5.0, 30.15], [-1.02, 2.92, 46.47], [1.01, 2.53, 45.89], [0.34, 4.49, 44.3], [-1.02, 2.92, 42.69], [1.01, 2.53, 42.15], [-1.02, 2.92, 40.48], [1.01, 2.53, 39.93], [0.34, 4.49, 38.32], [-1.02, 2.92, 36.72], [1.01, 2.53, 36.17], [-1.03, 2.92, 34.5], [1.0, 2.53, 33.94], [0.35, 4.47, 32.37], [-0.92, 2.94, 30.32], [1.28, 2.45, 30.14], [1.69, 0.58, 46.47], [3.72, 0.19, 45.89], [3.04, 2.15, 44.3], [1.69, 0.58, 42.69], [3.72, 0.19, 42.15], [1.69, 0.58, 40.48], [3.72, 0.19, 39.93], [3.04, 2.14, 38.32], [1.69, 0.58, 36.72], [3.72, 0.19, 36.17], [1.69, 0.58, 34.5], [3.75, 0.2, 33.97], [3.04, 2.16, 32.37], [1.69, 0.54, 30.99], [3.61, 0.12, 30.16], [5.07, 1.75, 46.47], [7.1, 1.36, 45.89], [6.42, 3.32, 44.3], [5.07, 1.75, 42.69], [7.1, 1.36, 42.15], [5.07, 1.75, 40.48], [7.1, 1.36, 39.93], [6.42, 3.31, 38.32], [5.07, 1.75, 36.72], [7.1, 1.36, 36.17], [5.08, 1.75, 34.5], [7.1, 1.36, 33.88], [6.38, 3.37, 32.33], [5.0, 1.84, 30.32], [7.1, 1.36, 29.95]], "relaxed_positions_A": [[2.37, 1.37, 7.29], [0.0, 2.74, 7.91], [0.0, 0.0, 9.88], [2.37, 1.37, 11.74], [0.0, 2.73, 12.73], [2.37, 1.37, 14.7], [0.0, 2.73, 15.7], [0.0, 0.0, 17.54], [2.37, 1.37, 19.39], [0.0, 2.73, 20.38], [2.37, 1.37, 22.35], [0.01, 2.74, 23.34], [4.71, 8.19, 25.14], [2.1, 1.46, 27.25], [-0.62, 3.02, 28.24], [-0.0, 5.47, 7.29], [-2.37, 6.84, 7.91], [-2.36, 4.1, 9.88], [0.0, 5.47, 11.74], [-2.37, 6.83, 12.73], [0.0, 5.47, 14.7], [-2.37, 6.83, 15.7], [-2.37, 4.1, 17.54], [0.0, 5.47, 19.39], [-2.37, 6.83, 20.38], [0.0, 5.47, 22.35], [-2.37, 6.83, 23.38], [-2.35, 4.09, 25.14], [0.21, 5.62, 27.27], [-2.37, 6.83, 27.34], [7.1, 1.37, 7.29], [4.73, 2.74, 7.91], [4.74, 0.0, 9.88], [7.1, 1.37, 11.74], [4.73, 2.73, 12.73], [7.1, 1.37, 14.7], [4.73, 2.73, 15.7], [4.73, 0.0, 17.54], [7.1, 1.37, 19.39], [4.73, 2.73, 20.38], [7.1, 1.37, 22.35], [4.72, 2.74, 23.34], [4.73, 0.02, 25.15], [7.1, 1.37, 26.77], [4.78, 2.04, 28.24], [4.73, 5.47, 7.29], [2.37, 6.84, 7.91], [2.37, 4.1, 9.88], [4.73, 5.47, 11.74], [2.37, 6.83, 12.73], [4.73, 5.47, 14.7], [2.37, 6.83, 15.7], [2.37, 4.1, 17.54], [4.73, 5.47, 19.39], [2.37, 6.83, 20.38], [4.73, 5.47, 22.35], [2.36, 6.82, 23.34], [2.37, 4.1, 25.27], [4.77, 5.21, 27.26], [2.93, 7.22, 28.24], [3.04, 7.61, 46.49], [5.07, 7.22, 45.91], [-0.34, 0.98, 44.32], [3.04, 7.61, 42.71], [5.07, 7.22, 42.17], [3.04, 7.61, 40.5], [5.07, 7.22, 39.95], [-0.34, 0.97, 38.35], [3.04, 7.61, 36.74], [5.07, 7.22, 36.19], [3.04, 7.62, 34.52], [5.05, 7.23, 33.99], [-0.27, 0.98, 32.33], [3.0, 7.52, 30.34], [5.18, 7.16, 30.16], [-0.34, 6.44, 46.49], [1.69, 6.05, 45.91], [1.01, 8.0, 44.32], [-0.34, 6.44, 42.71], [1.69, 6.05, 42.17], [-0.34, 6.44, 40.5], [1.69, 6.05, 39.95], [1.01, 8.0, 38.35], [-0.34, 6.44, 36.74], [1.69, 6.05, 36.19], [-0.34, 6.43, 34.51], [1.69, 6.06, 33.96], [0.98, 7.94, 32.33], [-0.38, 6.45, 31.0], [1.47, 5.86, 30.14], [2.37, 4.09, 46.49], [4.39, 3.7, 45.91], [3.72, 5.66, 44.32], [2.36, 4.09, 42.71], [4.39, 3.7, 42.17], [2.36, 4.09, 40.5], [4.39, 3.7, 39.95], [3.72, 5.66, 38.35], [2.36, 4.09, 36.74], [4.39, 3.7, 36.19], [2.36, 4.09, 34.51], [4.4, 3.69, 33.96], [3.7, 5.65, 32.38], [2.36, 4.09, 30.95], [4.34, 3.99, 30.14], [5.75, 5.26, 46.49], [-1.69, 4.87, 45.91], [-2.37, 6.83, 44.32], [5.75, 5.27, 42.71], [-1.69, 4.88, 42.17], [5.75, 5.27, 40.5], [-1.69, 4.88, 39.95], [-2.37, 6.83, 38.35], [5.75, 5.27, 36.74], [-1.69, 4.88, 36.19], [5.74, 5.27, 34.51], [-1.7, 4.85, 33.99], [-2.37, 6.83, 32.42], [5.78, 5.29, 31.0], [-1.71, 5.0, 30.16], [-1.02, 2.92, 46.49], [1.01, 2.53, 45.91], [0.34, 4.49, 44.32], [-1.02, 2.92, 42.71], [1.01, 2.53, 42.17], [-1.02, 2.92, 40.5], [1.01, 2.53, 39.95], [0.34, 4.48, 38.35], [-1.02, 2.92, 36.74], [1.01, 2.53, 36.19], [-1.03, 2.92, 34.52], [1.0, 2.53, 33.96], [0.35, 4.47, 32.38], [-0.92, 2.94, 30.34], [1.28, 2.44, 30.14], [1.69, 0.58, 46.49], [3.72, 0.19, 45.91], [3.04, 2.15, 44.32], [1.69, 0.58, 42.71], [3.72, 0.19, 42.17], [1.69, 0.58, 40.5], [3.72, 0.19, 39.95], [3.04, 2.14, 38.35], [1.69, 0.58, 36.74], [3.72, 0.19, 36.19], [1.69, 0.58, 34.51], [3.74, 0.2, 33.99], [3.04, 2.16, 32.38], [1.69, 0.54, 31.0], [3.61, 0.12, 30.16], [5.07, 1.75, 46.49], [7.1, 1.36, 45.91], [6.42, 3.32, 44.32], [5.07, 1.75, 42.71], [7.1, 1.36, 42.17], [5.07, 1.75, 40.5], [7.1, 1.36, 39.95], [6.42, 3.31, 38.35], [5.07, 1.75, 36.74], [7.1, 1.36, 36.19], [5.08, 1.75, 34.52], [7.1, 1.36, 33.89], [6.38, 3.37, 32.33], [5.0, 1.84, 30.33], [7.1, 1.36, 29.96]], "largest_force_eV_per_A": 0.02}, "notes_on_the_results": {"warnings": ["The comparison with measurements had no search of the whole zone, and took every spin–orbit shift from r²SCAN, so it doesn't test how the edges of CaMg₂Bi₂ are found here."]}, "run_times": ["structure search with the learned potential PET-MAD and D3 (165 atoms): 300 s on 16 vCPUs (AMD EPYC).", "r²SCAN+rVV10 potentials and edges of a bulk crystal in our DFT code, 2 runs (5 atoms): 5 s each on 16 vCPUs (AMD EPYC).", "HSE06 band edges of a bulk crystal in our DFT code, 2 runs (5 atoms): 5 to 15 s each on 16 vCPUs (AMD EPYC).", "r²SCAN+rVV10 relaxation of a slab in our DFT code, 3 runs (60 to 165 atoms): 75 to 429 s each on 16 vCPUs (Intel Xeon).", "r²SCAN+rVV10 single point of a slab in our DFT code, 3 runs (60 to 165 atoms): 99 to 408 s each on 16 vCPUs (AMD EPYC, Intel Xeon).", "HSE06 band edges of CaMg₂Bi₂, at listed points and over the zone, in our DFT code (5 atoms): 13 s on 16 vCPUs (AMD EPYC).", "HSE06 band edges of CaMg₂Bi₂ over the zone, without and with spin–orbit coupling, each started from r²SCAN, in our DFT code (5 atoms): 109 s on 16 vCPUs (Intel Xeon).", "HSE06 band edges of CaMg₂N₂, at listed points and over the zone, in our DFT code (5 atoms): 10 s on 16 vCPUs (AMD EPYC)."]}